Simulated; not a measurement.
{"material": "P6₃mc CdS(0001)A on Fm-3m PbS(111)", "family": "junctions of semiconductors and insulators", "design": {"substrate": "PbS", "film": "CdS", "fit": 1}, "method": "One abrupt interface between two stoichiometric slabs in vacuum, at 0 K, with the film strained to the substrate. Indices are on the axes of each space group's standard setting. Each crystal was relaxed beforehand in r²SCAN+rVV10 in VASP. The learned potential PET-MAD ranked its faces and endings, and with D3 chose the arrangement, and but for magnetic metals and some other magnets set the film's thinning and inner displacements and each slab's far face, which DFT holds as they are. r²SCAN+rVV10 in our DFT code (PAW, 480 eV, dipole correction) relaxed up to 6 Å on each side of the interface, and the same atoms of each slab alone, for up to three pairs of endings. The values are those of the pair with the highest work of separation less the cost of its two cuts, which is the potential's. A further search with PET-MAD and D3 then tried CdS(0001)A with a further neutral ending. Its best pair of endings was relaxed in the same way, with its next if that was within 0.5 J/m², unless the potential put them over 1.5 J/m² behind the first search's best. They're ranked against single points of the first search's leading pair on that build, whose relaxed bare substrate they use where they share it. In that ranking the cuts' costs are from the bare slabs' DFT energies. Any lead of under 0.4 J/m² then counts as a tie, as does one against a further pair that rests on the cost of a slab whose two faces are unlike. Band edges are those of the unstrained bulk crystals in HSE06, plus any spin–orbit shift, lined up by the atoms' potentials in each slab's middle, and followed to the interface along any field there. The spin–orbit shifts of PbS are HSE06's own, on that build. They're how far the whole zone's edges move, against the mean potential, when the coupling is turned on. The spin–orbit shifts of CdS are from r²SCAN in VASP.", "check_against_measurements": {"summary": "The valence offsets were compared with published measurements on 103 pairs, whatever face was measured, and the conduction offsets on 40, many of them derived from measured gaps. They were 0.91 and 0.93 eV off (root mean square). Half of the valence offsets were within 0.38 eV, but 19 missed by over 1 eV, and the worst by 3.9 eV. Sorted afterwards, those with a face that is said to be made neutral by a partly filled plane, or with a warning of a field, did no better than predicting no change, and those with a gap of over 6 eV were about 1.2 eV off. The work and the dipole are unchecked. About a fifth of the library was added after this comparison: most of its magnets, ordered alloys and semimetals, every crystal of over 24 atoms, and those with Pr, Nd or a noble gas.", "properties": {"valence offset": {"bar": "missed, with a mean error in a change of 0.92 eV, against a bar of 0.35 and 1.76 for predicting no change", "least_change_taken_as_resolved": "0.95 eV"}, "conduction offset": {"bar": "missed, with a mean error in a change of 0.70 eV, against a bar of 0.35 and 1.42 for predicting no change", "least_change_taken_as_resolved": "0.95 eV"}}}, "known_limit": "Our DFT code often warns that a k-mesh, which is shifted off Γ, lacks the crystal's symmetry. For 107 bulk crystals with that warning, the HSE06 gaps were within 0.1 eV of VASP's. Its effect on the slabs is untested.", "warnings": ["Nothing tests how far the two crystals would react in time, or whether this interface could be grown. Other faces, endings or oxygen contents can give very different values."], "caution": "Some of these results are doubtful; see the notes after them.", "substrate": {"formula": "PbS", "space_group": "Fm-3m", "lattice_lengths_A": [5.944, 5.944, 5.944], "face": "(111)", "cells_in_the_ending": 2, "outer_planes_before_relaxing": "Pb, S₂ at 1.7 Å", "on_the_relaxed_bare_face": "each element's outermost atom lies at a depth of 0.0 Å for Pb and 1.3 Å for S", "hse06_gap_eV": 0.3, "r2scan_rvv10_gap_without_spin_orbit_coupling_eV": 0.59, "spin_orbit_coupling_included": true, "bare_ionisation_energy_eV": 4.02, "bare_electron_affinity_eV": 3.71}, "film": {"formula": "CdS", "space_group": "P6_3mc", "lattice_lengths_A": [4.149, 4.149, 6.761], "face": "(0001)A", "cells_in_the_ending": 4, "outer_planes_before_relaxing": "Cd₃, S₄ at 0.8 Å", "on_the_relaxed_bare_face": "each element's outermost atom lies at a depth of 0.0 Å for Cd and 0.0 Å for S", "note": "The lattice lengths are the unstrained crystal's, and the bare levels the strained film's.", "hse06_gap_eV": 2.19, "r2scan_rvv10_gap_without_spin_orbit_coupling_eV": 1.59, "spin_orbit_coupling_included": true, "bare_ionisation_energy_eV": 6.2, "bare_electron_affinity_eV": 4.01}, "fit": "4 cells of CdS(0001)A on 4 of PbS(111), with [2-1-10] along [01-1], in 61.2 Å² and 112 atoms; the film is strained by +1.3% and +1.3% in the plane and −1.3% along its normal", "values": {"valence_offset_eV": -1.58, "conduction_offset_eV": 0.31, "work_of_separation_J_per_m2": 0.64, "shortest_distance_across_A": 2.57, "interface_dipole_eV": 0.6, "alignment": "straddling (type I), with the lower conduction edge in PbS and the higher valence edge in PbS"}, "standard_errors": {}, "definitions": {"valence_offset_eV": "The film's valence edge less the substrate's.", "conduction_offset_eV": "The film's conduction edge less the substrate's.", "work_of_separation_J_per_m2": "The energy to part the interface into two relaxed slabs, with the film still strained.", "shortest_distance_across_A": "The shortest distance between an atom of the substrate and one of the film.", "interface_dipole_eV": "How far joining raises the film's levels against the substrate's, from where a common vacuum level puts them."}, "search": ["the learned potential PET-MAD, with D3's dispersion, relaxed 32 placings in its first search and 32 more in its further one, and has a work of separation of 0.69 J/m² for the reported placing", "PbS(111) is made neutral by a partly filled outer plane, and ends, before relaxing and in 2 cells of its face, in Pb, S₂ at 1.7 Å", "CdS(0001)A is made neutral by a partly filled outer plane, and ends, before relaxing and in 4 cells of its face, in Cd₃, S₄ at 0.8 Å"], "other_endings": ["in the same functional, on the earlier build, with CdS ending in S, Cd₄ at 2.5 Å, which ranks 0.46 J/m² behind: valence offset −1.93 eV, conduction offset −0.04 eV, dipole +0.70 eV and work of separation 0.30 J/m², with a bare ionisation energy of 6.64 eV for CdS and S–Pb nearest across (its joined cell's furthest atom, of S, moved 2.17 Å; less sure, for a field in a slab, charge in r²SCAN's own bands, a rearranged joined cell and a rearranged bare slab)"], "bonding": "shortest distance across 2.57 Å (Cd–S, the film's atom first); contacts within 1.17 times their covalent radii and 0.7 Å of both atoms' shortest: Cd–S 3.3 per nm² at 2.57 Å, Cd–Pb 6.5 per nm² at 3.26–3.35 Å", "structure": {"cell_A": [[4.203, 7.28, 0.0], [-8.407, 0.0, 0.0], [0.0, 0.0, 60.48]], "symbols": "Pb S S Pb Pb S S Pb Pb S S Pb Pb S S Pb Pb S S Pb Pb S S Pb Pb S S Pb Pb S S Pb Pb S S Pb Pb S S Pb Pb S S Pb Pb S S Pb Pb S S Pb Pb S S Pb Cd S S S S Cd Cd Cd Cd S S S S Cd Cd Cd Cd S S S S Cd Cd Cd Cd S S S S Cd Cd Cd Cd S S S S Cd Cd Cd Cd S S S S Cd Cd Cd Cd S S S S Cd Cd Cd", "substrate_atoms": 56, "positions_from_the_learned_potential_A": [[-2.1, 6.24, 7.05], [-4.2, 5.03, 8.36], [-2.11, 1.09, 8.57], [-4.21, 0.05, 10.2], [-2.1, 3.64, 10.21], [-2.1, 5.99, 11.97], [-4.2, 2.51, 11.88], [-2.1, 1.21, 13.66], [-4.2, 4.85, 13.66], [-4.2, 0.0, 15.37], [-2.1, 3.64, 15.37], [-4.2, 2.43, 17.09], [-2.1, 6.07, 17.09], [-2.1, 1.21, 18.8], [-4.2, 4.85, 18.8], [-2.1, 3.64, 20.52], [0.0, 0.0, 20.52], [-4.2, 2.43, 22.24], [-2.1, 6.07, 22.24], [-4.2, 4.85, 23.95], [-2.1, 1.21, 23.95], [-2.1, 3.65, 25.62], [-4.2, 7.27, 25.62], [-2.14, 6.15, 27.37], [-4.2, 2.42, 27.5], [-4.2, 4.86, 29.11], [-2.1, 1.21, 29.08], [-1.97, 3.8, 30.51], [2.11, 6.24, 7.05], [0.0, 5.03, 8.36], [-6.31, 1.09, 8.57], [-0.0, 0.05, 10.2], [-6.3, 3.64, 10.21], [2.1, 5.99, 11.97], [0.0, 2.51, 11.88], [-6.3, 1.21, 13.66], [0.0, 4.85, 13.66], [0.0, 0.0, 15.37], [2.1, 3.64, 15.37], [-0.0, 2.43, 17.09], [2.1, 6.07, 17.09], [-6.3, 1.21, 18.8], [0.0, 4.85, 18.8], [2.1, 3.64, 20.52], [-4.2, 0.0, 20.52], [-0.0, 2.43, 22.24], [2.1, 6.07, 22.24], [-0.0, 4.85, 23.95], [-6.3, 1.21, 23.95], [2.1, 3.64, 25.63], [0.0, 7.26, 25.64], [2.13, 6.14, 27.37], [-0.0, 2.41, 27.39], [0.0, 4.9, 28.96], [-6.3, 1.21, 29.08], [1.97, 3.8, 30.52], [-4.21, 7.05, 53.43], [2.19, 5.88, 52.5], [0.0, 2.09, 52.49], [-4.2, 2.18, 52.66], [-2.21, 5.88, 52.49], [-0.01, 4.63, 51.9], [-2.27, 1.08, 51.59], [-6.13, 1.09, 51.59], [-4.21, 4.41, 51.59], [0.01, 4.61, 49.29], [-2.1, 0.97, 49.08], [-6.29, 0.97, 49.08], [-4.2, 4.6, 49.08], [2.11, 5.82, 48.37], [0.01, 2.18, 48.37], [-4.2, 2.18, 48.37], [-2.1, 5.82, 48.37], [2.11, 5.82, 45.82], [0.01, 2.18, 45.82], [-4.2, 2.18, 45.82], [-2.1, 5.82, 45.82], [0.0, 4.61, 45.04], [-2.1, 0.97, 45.04], [-6.3, 0.97, 45.04], [-4.2, 4.61, 45.04], [0.01, 4.61, 42.49], [-2.1, 0.97, 42.49], [-6.3, 0.97, 42.49], [-4.2, 4.61, 42.49], [2.11, 5.82, 41.7], [0.01, 2.18, 41.7], [-4.2, 2.18, 41.7], [-2.1, 5.82, 41.7], [2.11, 5.82, 39.15], [0.01, 2.18, 39.15], [-4.2, 2.18, 39.15], [-2.1, 5.82, 39.15], [0.0, 4.61, 38.36], [-2.1, 0.97, 38.36], [-6.3, 0.97, 38.36], [-4.2, 4.61, 38.36], [0.01, 4.52, 35.85], [-2.07, 1.02, 35.81], [-6.32, 1.02, 35.81], [-4.2, 4.61, 35.74], [2.01, 5.88, 35.2], [0.01, 2.17, 34.83], [-4.19, 2.1, 34.99], [-1.99, 5.88, 35.19], [1.93, 5.78, 32.62], [0.01, 2.09, 32.33], [-4.19, 2.21, 32.43], [-1.92, 5.77, 32.62], [-2.06, 0.74, 31.61], [-6.32, 0.74, 31.62], [-4.2, 4.85, 32.87]], "relaxed_positions_A": [[-2.1, 6.24, 7.05], [-4.2, 5.03, 8.36], [-2.11, 1.09, 8.57], [-4.21, 0.05, 10.2], [-2.1, 3.64, 10.21], [-2.1, 5.99, 11.97], [-4.2, 2.51, 11.88], [-2.1, 1.21, 13.66], [-4.2, 4.85, 13.66], [-4.2, 0.0, 15.37], [-2.1, 3.64, 15.37], [-4.2, 2.43, 17.09], [-2.1, 6.07, 17.09], [-2.1, 1.21, 18.8], [-4.2, 4.85, 18.8], [-2.1, 3.64, 20.52], [0.0, 0.0, 20.52], [-4.2, 2.43, 22.24], [-2.1, 6.07, 22.24], [-4.2, 4.85, 23.95], [-2.1, 1.21, 23.95], [-2.1, 3.64, 25.67], [-4.2, 7.28, 25.63], [-2.13, 6.14, 27.35], [-4.2, 2.41, 27.51], [-4.2, 4.87, 29.2], [-2.11, 1.2, 29.11], [-1.92, 3.75, 30.47], [2.11, 6.24, 7.05], [0.0, 5.03, 8.36], [-6.31, 1.09, 8.57], [-0.0, 0.05, 10.2], [-6.3, 3.64, 10.21], [2.1, 5.99, 11.97], [0.0, 2.51, 11.88], [-6.3, 1.21, 13.66], [0.0, 4.85, 13.66], [0.0, 0.0, 15.37], [2.1, 3.64, 15.37], [0.0, 2.43, 17.09], [2.1, 6.07, 17.09], [-6.3, 1.21, 18.8], [0.0, 4.85, 18.8], [2.1, 3.64, 20.52], [-4.2, 0.0, 20.52], [0.0, 2.43, 22.24], [2.1, 6.07, 22.24], [0.0, 4.85, 23.95], [-6.3, 1.21, 23.95], [2.1, 3.64, 25.67], [-0.0, 7.27, 25.7], [2.15, 6.14, 27.36], [0.0, 2.42, 27.34], [0.0, 4.91, 28.93], [-6.31, 1.2, 29.1], [1.94, 3.75, 30.47], [-4.21, 7.07, 53.46], [2.2, 5.89, 52.53], [0.0, 2.11, 52.52], [-4.19, 2.2, 52.69], [-2.2, 5.9, 52.52], [-0.0, 4.64, 51.93], [-2.27, 1.09, 51.61], [-6.13, 1.11, 51.62], [-4.2, 4.43, 51.62], [0.01, 4.63, 49.32], [-2.1, 0.99, 49.1], [-6.29, 0.99, 49.1], [-4.19, 4.62, 49.11], [2.11, 5.84, 48.4], [0.01, 2.2, 48.4], [-4.19, 2.2, 48.4], [-2.09, 5.84, 48.4], [2.11, 5.84, 45.85], [0.01, 2.2, 45.85], [-4.2, 2.2, 45.85], [-2.09, 5.84, 45.85], [0.01, 4.63, 45.06], [-2.09, 0.99, 45.06], [-6.3, 0.99, 45.06], [-4.2, 4.63, 45.06], [0.01, 4.63, 42.52], [-2.09, 0.99, 42.52], [-6.3, 0.99, 42.52], [-4.19, 4.63, 42.52], [2.11, 5.84, 41.73], [0.01, 2.2, 41.73], [-4.19, 2.2, 41.73], [-2.09, 5.84, 41.73], [2.11, 5.84, 39.18], [0.01, 2.2, 39.18], [-4.2, 2.2, 39.18], [-2.09, 5.84, 39.18], [0.01, 4.63, 38.39], [-2.09, 0.99, 38.39], [-6.3, 0.99, 38.39], [-4.2, 4.63, 38.39], [0.0, 4.54, 35.89], [-2.08, 1.03, 35.86], [-6.32, 1.03, 35.86], [-4.2, 4.62, 35.81], [2.02, 5.88, 35.19], [0.0, 2.19, 34.85], [-4.2, 2.14, 35.0], [-2.03, 5.88, 35.19], [1.9, 5.74, 32.65], [0.0, 2.03, 32.36], [-4.2, 2.2, 32.45], [-1.9, 5.74, 32.65], [-2.09, 0.7, 31.62], [-6.31, 0.71, 31.63], [-4.21, 4.87, 32.66]], "largest_force_eV_per_A": 0.028}, "notes_on_the_results": {"warnings": ["PbS's bare levels, and so the dipole, are those of its partly filled plane, and may be far from a real surface's. So may the line-up, where the crystals hardly bond.", "Spin–orbit coupling may close or invert PbS's gap, so its edges may be out by a few tenths of an eV.", "The slab of CdS carries a field, by which its levels are put 0.20 eV higher at the interface than in its middle. The values are less sure for that.", "CdS's bare levels, and so the dipole, are those of its partly filled plane, and may be far from a real surface's. So may the line-up, where the crystals hardly bond.", "The comparison with measurements was made on an earlier build than this pair's runs, and wasn't repeated on theirs.", "The comparison with measurements had no search of the whole zone, and took every spin–orbit shift from r²SCAN, so it doesn't test how the edges of PbS are found here."]}, "run_times": ["structure search with the learned potential PET-MAD and D3 (112 atoms): 271 s on 16 vCPUs (Intel Xeon).", "r²SCAN+rVV10 potentials and edges of a bulk crystal in our DFT code, 2 runs (2 to 4 atoms): 5 s each on 16 vCPUs (AMD EPYC, Intel Xeon).", "HSE06 band edges of a bulk crystal in our DFT code, 2 runs (2 to 4 atoms): 8 to 23 s each on 16 vCPUs (AMD EPYC, Intel Xeon).", "r²SCAN+rVV10 relaxation of a slab in our DFT code, 3 runs (56 to 112 atoms): 27 to 253 s each on 16 vCPUs (AMD EPYC, Intel Xeon).", "r²SCAN+rVV10 single point of a slab in our DFT code, 3 runs (56 to 112 atoms): 49 to 179 s each on 16 vCPUs (AMD EPYC).", "structure search with the learned potential PET-MAD and D3 (112 atoms): 225 s on 16 vCPUs (AMD EPYC).", "r²SCAN+rVV10 single point of a slab in our DFT code, 2 runs (112 atoms): 117 to 483 s each on 16 vCPUs (AMD EPYC, Intel Xeon).", "r²SCAN+rVV10 single point of a slab in our DFT code, 3 runs (56 atoms): 120 to 252 s each on 8 vCPUs (Intel Xeon).", "potentials and band edges of a bulk crystal in our DFT code, in r²SCAN+rVV10, 2 runs (2 to 4 atoms): 4 to 8 s each on 16 vCPUs (AMD EPYC, Intel Xeon).", "r²SCAN+rVV10 relaxation of a slab in our DFT code (112 atoms): 208 s on 16 vCPUs (Intel Xeon).", "r²SCAN+rVV10 relaxation of a slab in our DFT code (56 atoms): 53 s on 8 vCPUs (Intel Xeon).", "energies of bare slabs, with their faces cut and relaxed, in the learned potential PET-MAD with D3 (56 atoms): 44 s on 4 vCPUs (Intel Xeon).", "HSE06 band edges of PbS, at listed points and over the zone, in our DFT code (2 atoms): 9 s on 16 vCPUs (AMD EPYC).", "HSE06 band edges of PbS over the zone, without and with spin–orbit coupling, each started from r²SCAN, in our DFT code (2 atoms): 54 s on 16 vCPUs (Intel Xeon).", "HSE06 band edges of CdS, at listed points and over the zone, in our DFT code (4 atoms): 12 s on 16 vCPUs (AMD EPYC)."]}